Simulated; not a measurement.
{"property": "local vibrational modes of a defect", "host": "zinc-blende GaSb", "formula": "GaSb", "defect": "Be on a site of Ga paired with a vacancy of Sb", "symbol": "Be_Ga–v_Sb", "charge": "+2", "space_group_of_the_host": "F-43m", "series": ["Local modes of Be on a site of Ga paired with another defect, in zinc-blende GaSb", "Local modes of Be_Ga–v_Sb in zinc-blende GaSb, by charge", "Local modes of Be_Ga–v_Sb(+2) across hosts"], "method": "Every value is calculated by DFT, and not measured, in the plane-wave PAW program VASP 6.6.1, and is in the meta-GGA r²SCAN unless it's under another method's name. The cell has 64 sites, on the lattice of r²SCAN in our DFT code, with a shifted 2×2×2 k-mesh, a cutoff of 500 eV and the PAW files Be, Ga_d_GW and Sb_GW. Its charge has a uniform background, and its forces no correction for that. Each run began with a rough one in PBEsol, from neutral atoms, whose mismatch in charge can set off a BRMIX warning there. The form and spin that it starts from were the lowest at this charge in HSE06, in a search of many sites, shapes and spins in our DFT code, on an earlier build, in which this charge is stable for some Fermi levels. That leaves out states whose carrier spreads into the host's bands. Such a search misses a lower form in about 4% of cases. r²SCAN relaxed that start, and moved the light atom (Be#1) by ±0.02 Å along three axes. The other force constants began as the perfect supercell's in r²SCAN, with guessed springs for new bonds. Those that a local mode needs were then calculated, by further moves along it, until at least 95% of it lay along calculated moves. That analysis is by our own code. To compare methods, r²SCAN, the screened hybrid HSE06 and the GGAs PBEsol and RPBE were each set to relax the defect in a cell of 64 sites with one k-point, and to move it there along the highest of those modes, up to three (only the highest of a degenerate set), allowing for a small change in their shape. All keep that one lattice. Each method's own would change its values. There is no dispersion term, spin–orbit coupling, temperature or zero-point expansion of the lattice.", "lab_check": "For modes of heavier atoms, r²SCAN passed a check against 45 measured lines in semiconductors, with none in an oxide. It found no mode for one. Its harmonic values of the rest were 2.0% off on average and 9% at worst, and its changes between defects in one host were 8% off, with the right sign in 269 of the 270 that were over 3%. HSE06 was about 2% off, and PBEsol and RPBE 3 to 4% too low. Over both H and heavier atoms, 45 isotope shifts were 4.6% off. Most of the measured lines were read in abstracts, reviews and tables, and no mode in a gap of the host's bands was among them.", "known_error": "No larger cell was tried in this host. In silicon, a cell of this size with this k-mesh mostly gave wavenumbers up to 3% lower than one of 216 sites, and another structure for H beside Pt or Ag. Harder PAW files at 950 eV changed 115 defects' modes by 0.5% on average and 7% at most. Moving every atom changed three defects' by at most 0.2%. A mode near a band's edge can count as local in one cell and not in another, and one can be missed if it's weakly localised, above all in a gap, or if it lies mostly on a displaced neighbour. Under 1,000 cm⁻¹ HSE06's values, which come from its forces, are now and then rough. ", "definitions": "A local mode here lies outside the perfect crystal's phonon bands (over 1% above their top, or in a gap and 2.5% clear of them), and has at least 30% of its kinetic energy on the light atoms and their neighbours. The defect's other atoms may have modes of their own, which are given apart, and only where they were calculated and lie over 2% above the bands. The point group is that of the atoms within about 3 Å of the defect, to 0.05 Å. Modes that it makes degenerate are given as one, at their mean, since the cell's shape and its k-points can split them, and can lower the point group too. Wavenumbers are harmonic unless they're called anharmonic, and are for each element's commonest isotope. Whether a mode shows in infrared absorption or Raman scattering isn't calculated. A light atom's force constants and own wavenumbers are with every other atom held, along its three principal axes, and aren't lines of a spectrum. Its quartiles are those of the wavenumbers among which its kinetic energy along that axis is shared once all atoms move. Inside the host's bands these are rough, since they rest mostly on the perfect crystal's force constants, and are no sharp lines. A small v is a vacancy.", "notes": ["In the search this charge was stable over less than 0.15 eV of Fermi levels in HSE06 and not stable in r²SCAN, so it may not occur in equilibrium."], "structure_in_r²SCAN": {"shape": "One Be lies 0.56 Å from a 4-fold site of Ga, with 3 Sb at 2.41 Å. A 4-fold site of Sb is empty, 3.22 Å from the Be.", "point_group": "C3v", "atoms_Å": {"Be#1": "0.000 0.000 0.000", "Sb#2": "1.146 -1.146 -1.784", "Sb#3": "-1.783 -1.146 1.147", "Sb#4": "1.146 1.783 1.147"}, "largest_force_left_eV/Å": 0.007}, "electrons_in_r²SCAN": {"net_spin_μB": 0, "least_gap_within_one_spin_at_the_k_point_eV": 0.82, "energies_of_other_net_spins_above_it_unrelaxed_with_64_sites_and_one_k_point_eV": {"2 μB": 0.73}}, "top_of_the_host's_phonon_bands_in_r²SCAN": "232 cm⁻¹, from the force constants of a perfect cell of 216 sites. Those lack the long-range field of the longest longitudinal optical waves, which may lie higher, or in a gap. Without that field a gap among the optical bands can also close, and a mode in it then isn't listed.", "local_modes": [{"r²SCAN_wavenumber_cm⁻¹": 518, "degeneracy": 2, "split_in_this_cell_into_cm⁻¹": [519, 518], "lies": "123% above the host's phonon bands", "shares_of_its_kinetic_energy": {"Be#1": 0.95}, "by_method_with_64_sites_and_one_k_point_cm⁻¹": {"r²SCAN": 520, "HSE06": 527, "PBEsol": 515, "RPBE": 538}, "methods'_range_as_%_of_their_mean": 4.4}, {"r²SCAN_wavenumber_cm⁻¹": 268, "degeneracy": 1, "lies": "15% above the host's phonon bands", "shares_of_its_kinetic_energy": {"Be#1": 0.91}, "moves_for_a_longest_of_1": {"Be#1": "-0.58 0.58 -0.58"}, "changes_of_bonds_with_those_moves": {"Be#1–Sb#4": 0.15, "Be#1–Sb#2": 0.15, "Be#1–Sb#3": 0.15}, "direction_of_Be#1's_move": "0° from a ⟨111⟩ direction", "by_method_with_64_sites_and_one_k_point_cm⁻¹": {"r²SCAN": 271, "HSE06": 275, "PBEsol": 258, "RPBE": 258}, "methods'_range_as_%_of_their_mean": 6.4}], "light_atoms_in_r²SCAN": [{"atom": "Be#1", "neighbours_Å": {"Sb#4": 2.41, "Sb#2": 2.41, "Sb#3": 2.41}, "principal_axes": [{"axis": "-0.26 0.54 0.80", "force_constant_eV/Å²": 8.52, "own_wavenumber_cm⁻¹": 507, "quartiles_cm⁻¹": [520, 520, 520]}, {"axis": "0.78 0.61 -0.17", "force_constant_eV/Å²": 8.51, "own_wavenumber_cm⁻¹": 507, "quartiles_cm⁻¹": [520, 520, 520]}, {"axis": "-0.58 0.58 -0.58", "force_constant_eV/Å²": 2.25, "own_wavenumber_cm⁻¹": 261, "quartiles_cm⁻¹": [270, 270, 270]}]}], "bonds_by_method_with_64_sites_and_one_k_point_Å": {"mean from Be#1 to Sb#4, Sb#2 and Sb#3": {"r²SCAN": 2.415, "HSE06": 2.41, "PBEsol": 2.411, "RPBE": 2.394}}, "host_crystal": {"primitive_cell_Å": ["3.0663 -3.0663 0.0000", "-3.0662 0.0000 -3.0659", "3.0663 3.0663 0.0000"], "supercell_matrices": {"64 sites": [[2, 4, 2], [2, 0, 2], [2, 0, -2]]}}, "run_times": ["r²SCAN relaxation, force constants and local modes, in VASP, in the small cell, on a 2×2×2 k-mesh (63 atoms): 3,086 s on 32 vCPUs (AMD EPYC).", "r²SCAN relaxation and displacements, in VASP, in the small cell (63 atoms): 1,764 s on 16 vCPUs (Intel Xeon).", "HSE06 relaxation and displacements, in VASP, in the small cell (63 atoms): 2,738 s on 32 vCPUs (Intel Xeon).", "PBEsol relaxation and displacements, in VASP, in the small cell (63 atoms): 492 s on 16 vCPUs (AMD EPYC).", "RPBE relaxation and displacements, in VASP, in the small cell (63 atoms): 705 s on 16 vCPUs (AMD EPYC).", "r²SCAN single point at another spin, in VASP, in the small cell (63 atoms): 157 s on 32 vCPUs (AMD EPYC)."]}